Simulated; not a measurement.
{"formula": "Ce6MnSi2S14", "space_group": "P3", "property": "magnetic ground state among collinear orders", "method": {"name": "r²SCAN", "program": "dft", "known_error": "On compounds of Ce, Yb and the actinides in our tests, it told rightly whether a magnet has a net moment or is an antiferromagnet in 29 of 41, and gave moments to 30 of 43 that have no magnetic order. Its competing phases and elements may have used any of our builds. Put on one zero, their energies agreed within 0.13 meV per atom in nine of ten, but about one magnetic run in fifty ended in another state."}, "notes": ["The moments are spins alone, and a site's is that within a sphere whose radius is about 0.4 of its atom's shortest bond.", "A label such as Ce1 counts that element's sites, in the structure's order.", "r²SCAN leaves the 4f electron of trivalent Ce at the Fermi level, which can make an insulator a metal. A partly filled 4f shell has several states in r²SCAN, and a calculation can end in one that is up to 0.1 eV per atom above the lowest.", "The moment on Ce is the spin alone, without the orbital moment, which opposes the spin and is usually larger."], "caution": "Some of these results are doubtful; see the notes after them.", "values": {"magnetic_order": "ferromagnetic", "kind_of_order_is_decided_in_this_method": false, "net_moment_μB_per_formula_unit": 11.0, "magnetisation_T": 0.24, "site_moments_μB": {"Ce1": 1.0, "Ce2": 1.0, "Mn": 4.29}, "list_of_orders": [{"order": "spins opposed in all of the Mn–Mn pairs at 5.76 Å, all of the Ce1–Ce2 pairs at 4.30 Å, 2/3 of the Ce1–Ce1 pairs at 4.86 Å and all of the Ce1–Mn pairs at 3.50 Å", "energy_meV_per_magnetic_atom": -17.4}, {"order": "spins opposed in all of the Mn–Mn pairs at 5.76 Å, none of the Ce1–Ce2 pairs at 4.30 Å, 2/3 of the Ce1–Ce1 pairs at 4.86 Å and none of the Ce1–Mn pairs at 3.50 Å", "energy_meV_per_magnetic_atom": -17.3}, {"order": "spins opposed in all of the Mn–Mn pairs at 5.76 Å, none of the Ce1–Ce2 pairs at 4.30 Å, 2/3 of the Ce1–Ce1 pairs at 4.86 Å and all of the Ce1–Mn pairs at 3.50 Å", "energy_meV_per_magnetic_atom": -16.1}, {"order": "parallel spins", "energy_meV_per_magnetic_atom": 0}, {"order": "Ce opposed to Mn (spins opposed in none of the Mn–Mn pairs at 5.76 Å, none of the Ce1–Ce2 pairs at 4.30 Å, none of the Ce1–Ce1 pairs at 4.86 Å and all of the Ce1–Mn pairs at 3.50 Å)", "energy_meV_per_magnetic_atom": 10.5}]}, "structure": {"cell": {"a": 10.266, "c": 5.756}, "sites": [["Ce", "3d", 0.1245, 0.3573, 0], ["Ce", "3d", 0.3569, 0.2316, 0.4941], ["Mn", "1a", 0, 0, 0.7617], ["Si", "1b", "1/3", "2/3", 0.4151], ["Si", "1c", "2/3", "1/3", 0.9073], ["S", "1b", "1/3", "2/3", 0.7793], ["S", "1c", "2/3", "1/3", 0.2721], ["S", "3d", 0.0853, 0.2436, 0.5243], ["S", "3d", 0.1142, 0.5901, 0.2747], ["S", "3d", 0.2435, 0.1605, 1.0028], ["S", "3d", 0.5249, 0.1138, 0.7685]], "relaxed_in": "r²SCAN", "starting_structure": "a guess, made by putting other elements into another crystal's structure, and relaxing or resizing it with learned potentials"}, "ground_state": {"method": "r²SCAN", "program": "dft", "energy_above_hull_meV_per_atom": 0}, "notes_on_the_results": {"notes": ["By their coarse meshes of k-points, the list's energies can be several meV off.", "The magnetic order is undecided, since the lowest states are too close to rank with confidence. One of them has a net moment of 9.0 μB per formula unit, and the values are for another.", "This is the lowest state found from 32 collinear starts. The list's distances and energies, per Ce or Mn atom, are from rougher runs with fewer k-points, on the structure relaxed from parallel spins. With the two compared states relaxed and with the full k-points, the best other state lies 2.1 meV per Ce or Mn atom higher. The list leaves out further states, from +0.3 up.", "The rougher runs and the final ones disagree by far more than their k-points explain, so they probably reached different fillings of the orbitals. So the differences from parallel spins in the list aren't couplings of the spins, and the order is in doubt.", "Beside the open 4f shell of trivalent Ce, the gap in r²SCAN usually opens at the 4f levels, and one of this size was typically a third of HSE06's in our tests."]}}